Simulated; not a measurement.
{"material": "Fm-3m Al(100) on Fd-3m ZnGa₂O₄(110)", "family": "metals on semiconductors and insulators", "design": {"substrate": "ZnGa2O4", "film": "Al", "fit": 1}, "method": "One abrupt interface between two stoichiometric slabs in vacuum, at 0 K, with the film strained to the substrate. Indices are on the axes of each space group's standard setting. Each crystal was relaxed beforehand in r²SCAN+rVV10 in VASP. The learned potential PET-MAD ranked its faces and endings, and with D3 chose the arrangement, and but for magnetic metals and some other magnets set the film's thinning and inner displacements and each slab's far face, which DFT holds as they are. r²SCAN+rVV10 in our DFT code (PAW, 480 eV, dipole correction) relaxed up to 6 Å on each side of the interface, and the same atoms of each slab alone, for up to three pairs of endings. The values are those of the pair with the highest work of separation less the cost of its two cuts, which is the potential's less what the bare slabs gain in DFT. Band edges are those of the unstrained bulk crystals in HSE06, plus any spin–orbit shift from r²SCAN in VASP, lined up by the atoms' potentials in each slab's middle, and followed to the interface along any field there.", "check_against_measurements": {"summary": "The barriers were compared with published measurements on 249 pairs, whatever face was measured and with a pair's two barriers related by its measured gap, and were 0.45 eV off for electrons and 0.53 for holes (root mean square), with the largest misses on wide gaps. Their differences between two substrates under one metal beat predicting none, though for electrons only narrowly without the gaps of over 5 eV, but those between two metals on one substrate didn't: they were 0.44 eV off against 0.38, though 70% of those measured at 0.2 eV or more had the right sign. The works were compared with those of 62 pairs, mostly from liquid drops on ceramics or glass and then raised by 28% (the median by which the solid metals' calculated surface energies exceed their liquids' measured surface tensions), and were 0.76 J/m² too high on average, most of all on nitrides, SiC and diamond, and their differences were worse than predicting none (1.04 against 0.54 J/m²). The dipole is unchecked. Where two metals' barriers were calculated to differ by 0.65 eV or more, the measured difference was typically a third of that, so a ranking of metals is the calculation's, and may not hold in real contacts. The 25 electron barriers that were calculated at 0.6 eV or less, with 1.5 eV or more for holes, were 0.5 eV too low on average. About a fifth of the library was added after this comparison: most of its magnets, ordered alloys and semimetals, every crystal of over 24 atoms, and those with Pr, Nd or a noble gas. Eleven electron barriers with those metals, seven of them Cr's, were then 0.77 eV off, or 0.43 without Cr on BN, which was 2.2 eV too low. Three more were stopped unfinished.", "properties": {"electron barrier": {"bar": "missed, with an error in a change of substrate of 0.63 eV, against a bar of 0.40 and 1.31 for predicting no change", "least_change_taken_as_resolved": "0.65 eV"}, "hole barrier": {"bar": "missed, with an error in a change of substrate of 0.80 eV, against a bar of 0.40 and 1.71 for predicting no change", "least_change_taken_as_resolved": "0.8 eV"}}, "failed": {"a barrier's change between two metals on one substrate": "an error of 0.44 eV, against a bar of 0.40 and 0.38 for predicting no change", "work of separation": "an error in a change of 1.04 J/m², against a bar of 0.45 and 0.54 for predicting no change"}}, "warnings": ["Nothing tests how far the two crystals would react in time, or whether this interface could be grown. Other faces, endings or oxygen contents can give very different values."], "caution": "Some of these results are doubtful; see the notes after them.", "substrate": {"formula": "ZnGa2O4", "space_group": "Fd-3m", "lattice_lengths_A": [8.322, 8.322, 8.322], "face": "(110)", "cells_in_the_ending": 1, "outer_planes_before_relaxing": "GaO₂, Zn₂Ga₂O₄ at 1.6 Å, Ga₂O₄ at 3.1 Å (the cut goes through a plane of Ga₂O₄, and leaves it partly filled, with GaO₂)", "on_the_relaxed_bare_face": "each element's outermost atom lies at a depth of 0.0 Å for O, 0.4 Å for Ga and 1.4 Å for Zn", "hse06_gap_eV": 4.42, "r2scan_rvv10_gap_without_spin_orbit_coupling_eV": 3.2, "spin_orbit_coupling_included": true, "bare_ionisation_energy_eV": 8.62, "bare_electron_affinity_eV": 4.2}, "film": {"formula": "Al", "space_group": "Fm-3m", "lattice_lengths_A": [3.978, 3.978, 3.978], "face": "(100)", "cells_in_the_ending": 1, "outer_planes_before_relaxing": "Al, Al at 2.0 Å", "note": "The lattice lengths are the unstrained crystal's, and the bare levels the strained film's.", "bare_work_function_eV": 4.36}, "fit": "6 cells of Al(100) on 1 of ZnGa₂O₄(110), with [011] along [1-10], in 49.0 Å² and 134 atoms; the film is strained by +4.6% and −1.4% in the plane and −1.5% along its normal", "values": {"electron_barrier_eV": 0.08, "hole_barrier_eV": 4.34, "work_of_separation_J_per_m2": 2.03, "shortest_distance_across_A": 1.8, "interface_dipole_eV": 0.08}, "standard_errors": {"electron_barrier_eV": 0.2, "hole_barrier_eV": 0.2, "interface_dipole_eV": 0.2}, "definitions": {"electron_barrier_eV": "The substrate's conduction edge less the Fermi level.", "hole_barrier_eV": "The Fermi level less the substrate's valence edge.", "work_of_separation_J_per_m2": "The energy to part the interface into two relaxed slabs, with the film still strained.", "shortest_distance_across_A": "The shortest distance between an atom of the substrate and one of the film.", "interface_dipole_eV": "How far joining raises the film's levels against the substrate's, from where a common vacuum level puts them.", "standard_errors": "Rough allowances for tied endings, a field in a slab, charge in r²SCAN's bands or a semimetal's gap on the k-mesh. They aren't statistical, and leave out the method's own error."}, "search": ["the learned potential PET-MAD, with D3's dispersion, relaxed 32 placings, and has a work of separation of 2.29 J/m² for this one", "ZnGa₂O₄ ends, before relaxing and in one cell of its face, in GaO₂, Zn₂Ga₂O₄ at 1.6 Å, Ga₂O₄ at 3.1 Å (the cut goes through a plane of Ga₂O₄, and leaves it partly filled, with GaO₂)"], "other_endings": [], "bonding": "shortest distance across 1.80 Å (Al–O, the film's atom first); contacts within 1.17 times their covalent radii and 0.7 Å of both atoms' shortest: Al–O 12.3 per nm² at 1.80–1.94 Å, Al–Ga 2.0 per nm² at 2.35 Å, Al–Zn 2.0 per nm² at 2.56 Å", "structure": {"cell_A": [[5.885, 0.0, 0.0], [0.0, 8.322, 0.0], [0.0, 0.0, 46.08]], "symbols": "O Ga O Zn Zn Ga Ga O O O O O O Ga Ga O O Zn Zn Ga Ga O O O O O O Ga Ga O O Zn Zn Ga Ga O O O O O O Ga Ga O O Zn Zn Ga Ga O O O O O O Ga Ga O O Zn Zn Ga Ga O O O O O O Ga Ga O O Zn Zn Ga Ga O O O O O O Ga Ga O O Zn Zn Ga Ga O O O O O Ga O Al Al Al Al Al Al Al Al Al Al Al Al Al Al Al Al Al Al Al Al Al Al Al Al Al Al Al Al Al Al Al Al Al Al Al Al", "substrate_atoms": 98, "positions_from_the_learned_potential_A": [[2.95, 4.87, 7.05], [2.95, 3.18, 7.47], [2.94, 1.29, 7.43], [2.94, 6.18, 8.44], [5.88, 3.94, 9.06], [1.6, 0.92, 8.83], [4.28, 0.91, 8.84], [4.34, 2.92, 8.81], [4.46, 7.41, 8.75], [1.55, 2.93, 8.8], [1.43, 7.41, 8.75], [2.94, 1.16, 10.2], [0.0, 0.96, 9.94], [0.0, 7.22, 10.01], [2.94, 3.12, 10.29], [2.94, 5.07, 10.32], [0.0, 5.3, 10.33], [5.88, 2.03, 11.65], [2.94, 8.23, 11.73], [4.4, 5.24, 11.67], [1.49, 5.24, 11.67], [1.31, 7.18, 11.65], [1.58, 3.22, 11.69], [4.57, 7.18, 11.65], [4.31, 3.22, 11.69], [0.0, 5.3, 13.0], [2.94, 5.11, 13.0], [2.94, 3.12, 13.13], [0.0, 7.28, 13.13], [0.0, 0.95, 13.27], [2.94, 1.14, 13.27], [2.94, 6.24, 14.6], [0.0, 4.16, 14.6], [1.47, 1.04, 14.6], [4.41, 1.04, 14.6], [4.28, 3.03, 14.6], [4.55, 7.38, 14.6], [1.61, 3.03, 14.6], [1.34, 7.38, 14.6], [2.94, 1.14, 15.94], [0.0, 0.95, 15.94], [0.0, 7.28, 16.07], [2.94, 3.12, 16.07], [2.94, 5.11, 16.21], [0.0, 5.3, 16.21], [0.0, 2.08, 17.54], [2.94, 0.0, 17.54], [4.41, 5.2, 17.54], [1.47, 5.2, 17.54], [1.34, 7.19, 17.54], [1.61, 3.22, 17.54], [4.55, 7.19, 17.54], [4.28, 3.22, 17.54], [0.0, 5.3, 18.88], [2.94, 5.11, 18.88], [2.94, 3.12, 19.02], [0.0, 7.28, 19.02], [0.0, 0.95, 19.15], [2.94, 1.14, 19.15], [2.94, 6.24, 20.49], [0.0, 4.16, 20.49], [1.47, 1.04, 20.49], [4.41, 1.04, 20.49], [4.28, 3.03, 20.49], [4.55, 7.38, 20.49], [1.61, 3.03, 20.49], [1.34, 7.38, 20.49], [2.94, 1.14, 21.82], [0.0, 0.95, 21.82], [0.0, 7.28, 21.96], [2.94, 3.12, 21.96], [2.94, 5.11, 22.09], [0.0, 5.3, 22.09], [0.0, 2.07, 23.39], [2.94, 0.01, 23.4], [4.42, 5.2, 23.4], [1.46, 5.2, 23.4], [1.33, 7.18, 23.49], [1.59, 3.21, 23.41], [4.55, 7.18, 23.49], [4.29, 3.22, 23.4], [0.0, 5.32, 24.84], [2.94, 5.07, 24.73], [2.94, 3.06, 24.79], [5.88, 7.26, 24.97], [5.88, 0.91, 25.02], [2.95, 1.1, 25.08], [2.94, 6.44, 26.0], [5.88, 4.3, 26.55], [1.39, 1.11, 26.37], [4.51, 1.11, 26.4], [4.3, 3.07, 26.24], [4.52, 7.44, 26.48], [1.58, 3.07, 26.23], [1.36, 7.44, 26.47], [2.93, 1.28, 27.67], [2.94, 3.28, 27.57], [2.93, 6.32, 28.21], [4.4, 8.29, 39.03], [2.93, 1.35, 37.02], [4.41, 8.29, 35.04], [2.93, 1.35, 32.97], [4.48, 8.21, 31.08], [2.92, 1.15, 29.46], [4.4, 5.51, 39.03], [2.93, 6.9, 37.02], [4.41, 5.52, 35.04], [2.93, 6.92, 33.1], [4.49, 5.55, 31.24], [4.6, 7.04, 28.34], [4.4, 2.74, 39.03], [2.93, 4.13, 37.02], [4.41, 2.74, 35.04], [2.93, 4.11, 33.04], [4.45, 2.76, 30.98], [2.93, 4.82, 29.34], [1.46, 8.29, 39.03], [5.88, 1.35, 37.02], [1.46, 8.29, 35.04], [5.87, 1.37, 33.0], [1.38, 8.21, 31.09], [5.87, 1.2, 28.97], [1.46, 5.51, 39.03], [5.88, 6.9, 37.02], [1.46, 5.52, 35.04], [5.87, 6.93, 33.16], [1.38, 5.55, 31.25], [1.27, 7.06, 28.33], [1.46, 2.74, 39.03], [5.88, 4.13, 37.02], [1.46, 2.74, 35.04], [5.87, 4.1, 33.09], [1.41, 2.77, 30.98], [5.88, 4.52, 29.13]], "relaxed_positions_A": [[2.95, 4.87, 7.05], [2.95, 3.18, 7.47], [2.94, 1.29, 7.43], [2.94, 6.18, 8.44], [5.88, 3.94, 9.06], [1.6, 0.92, 8.83], [4.28, 0.91, 8.84], [4.34, 2.92, 8.81], [4.46, 7.41, 8.75], [1.55, 2.93, 8.8], [1.43, 7.41, 8.75], [2.94, 1.16, 10.2], [0.0, 0.96, 9.94], [0.0, 7.22, 10.01], [2.94, 3.12, 10.29], [2.94, 5.07, 10.32], [0.0, 5.3, 10.33], [5.88, 2.03, 11.65], [2.94, 8.23, 11.73], [4.4, 5.24, 11.67], [1.49, 5.24, 11.67], [1.31, 7.18, 11.65], [1.58, 3.22, 11.69], [4.57, 7.18, 11.65], [4.31, 3.22, 11.69], [0.0, 5.3, 13.0], [2.94, 5.11, 13.0], [2.94, 3.12, 13.13], [0.0, 7.28, 13.13], [0.0, 0.95, 13.27], [2.94, 1.14, 13.27], [2.94, 6.24, 14.6], [0.0, 4.16, 14.6], [1.47, 1.04, 14.6], [4.41, 1.04, 14.6], [4.28, 3.03, 14.6], [4.55, 7.38, 14.6], [1.61, 3.03, 14.6], [1.34, 7.38, 14.6], [2.94, 1.14, 15.94], [0.0, 0.95, 15.94], [0.0, 7.28, 16.07], [2.94, 3.12, 16.07], [2.94, 5.11, 16.21], [0.0, 5.3, 16.21], [0.0, 2.08, 17.54], [2.94, 0.0, 17.54], [4.41, 5.2, 17.54], [1.47, 5.2, 17.54], [1.34, 7.19, 17.54], [1.61, 3.22, 17.54], [4.55, 7.19, 17.54], [4.28, 3.22, 17.54], [0.0, 5.3, 18.88], [2.94, 5.11, 18.88], [2.94, 3.12, 19.02], [0.0, 7.28, 19.02], [0.0, 0.95, 19.15], [2.94, 1.14, 19.15], [2.94, 6.24, 20.49], [0.0, 4.16, 20.49], [1.47, 1.04, 20.49], [4.41, 1.04, 20.49], [4.28, 3.03, 20.49], [4.55, 7.38, 20.49], [1.61, 3.03, 20.49], [1.34, 7.38, 20.49], [2.94, 1.14, 21.82], [0.0, 0.95, 21.82], [0.0, 7.28, 21.96], [2.94, 3.12, 21.96], [2.94, 5.11, 22.09], [0.0, 5.3, 22.09], [0.0, 2.07, 23.42], [2.94, -0.01, 23.43], [4.43, 5.2, 23.42], [1.46, 5.2, 23.42], [1.33, 7.18, 23.47], [1.6, 3.21, 23.38], [4.55, 7.18, 23.46], [4.29, 3.21, 23.38], [-0.0, 5.31, 24.82], [2.94, 5.09, 24.72], [2.95, 3.05, 24.79], [5.88, 7.25, 24.99], [5.89, 0.9, 25.0], [2.95, 1.09, 25.07], [2.94, 6.38, 26.08], [5.88, 4.26, 26.57], [1.41, 1.1, 26.36], [4.52, 1.11, 26.42], [4.3, 3.06, 26.2], [4.53, 7.43, 26.47], [1.58, 3.05, 26.19], [1.35, 7.44, 26.47], [2.93, 1.3, 27.69], [2.93, 3.31, 27.56], [2.94, 6.36, 28.22], [4.4, 8.3, 39.06], [2.93, 1.36, 37.05], [4.4, 8.3, 35.07], [2.93, 1.38, 33.07], [4.47, 8.24, 31.12], [2.92, 1.2, 29.48], [4.4, 5.52, 39.06], [2.93, 6.91, 37.05], [4.4, 5.53, 35.07], [2.93, 6.93, 33.17], [4.47, 5.58, 31.26], [4.61, 7.06, 28.36], [4.4, 2.75, 39.06], [2.93, 4.14, 37.05], [4.4, 2.75, 35.07], [2.93, 4.12, 33.11], [4.43, 2.81, 31.02], [2.93, 4.84, 29.34], [1.46, 8.3, 39.06], [5.87, 1.36, 37.05], [1.46, 8.3, 35.07], [5.87, 1.38, 33.07], [1.38, 8.23, 31.13], [5.87, 1.21, 29.06], [1.46, 5.52, 39.06], [5.87, 6.91, 37.05], [1.46, 5.53, 35.07], [5.87, 6.93, 33.22], [1.39, 5.58, 31.26], [1.27, 7.08, 28.37], [1.46, 2.75, 39.06], [5.87, 4.14, 37.05], [1.46, 2.75, 35.07], [5.87, 4.12, 33.14], [1.42, 2.81, 31.02], [5.88, 4.55, 29.11]], "largest_force_eV_per_A": 0.02}, "notes_on_the_results": {"known_limit": "Against measurements of liquid metals on crystals with a gap, this method's works of separation did worse than predicting no change. They are those of ideal, clean faces, and can be many times the measured ones, above all on diamond, SiC and nitrides. Our DFT code often warns that a k-mesh, which is shifted off Γ, lacks the crystal's symmetry. For 107 bulk crystals with that warning, the HSE06 gaps were within 0.1 eV of VASP's. Its effect on the slabs is untested. ", "warnings": ["ZnGa₂O₄'s bare levels, and so the dipole, are those of its partly filled plane, and may be far from a real surface's. So may the line-up, where the crystals hardly bond.", "The Fermi level has reached r²SCAN's own conduction band, whose carriers hold it back, so the barriers are less sure. The edges are read just behind the relaxed atoms.", "The joined cell has rearranged, moving an atom of O in ZnGa₂O₄ by 1.3 Å and an atom of Al in Al by 1.9 Å, and another search could end elsewhere.", "The crystals have begun to react or mix, and the values include that. These atoms have lost at least half of their shortest bonds to their own crystal, and are bonded to the other: 1 O of ZnGa₂O₄ (from Ga to Al)."]}, "run_times": ["structure search with the learned potential PET-MAD and D3 (134 atoms): 349 s on 16 vCPUs (AMD EPYC).", "r²SCAN+rVV10 potentials and edges of a bulk crystal in our DFT code (14 atoms): 4 s on 16 vCPUs (AMD EPYC).", "HSE06 band edges of a bulk crystal in our DFT code (14 atoms): 18 s on 16 vCPUs (Intel Xeon).", "r²SCAN+rVV10 relaxation of a slab in our DFT code, 3 runs (36 to 134 atoms): 24 to 187 s each on 16 vCPUs (AMD EPYC, Intel Xeon).", "r²SCAN+rVV10 single point of a slab in our DFT code, 3 runs (36 to 134 atoms): 10 to 186 s each on 16 vCPUs (AMD EPYC)."]}